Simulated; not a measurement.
{"formula": "RaCuCmS3", "space_group": "Cmcm", "property": "effective masses", "method": {"name": "r²SCAN+rVV10 without spin–orbit coupling or phonons, as the bare bands' conductivity masses, averaged over each edge's carriers at 300 K", "program": "The DFT code and BoltzTraP2 26.3.1", "known_error": "We have no test on magnets or on f bands, whose masses depend strongly on the functional."}, "notes": ["A carrier's mass is the harmonic mean over directions.", "The distance to the next band is the least at one k-point, among the states within 0.1 eV of the edge.", "The moments are held in their order, which a real crystal may have lost at 300 K. Another order, even of nearly the same energy, can halve or double a heavy mass.", "In reality an actinide's 5f bands are much changed by spin–orbit coupling and by correlation, which are left out, so the figures for any edge that is made of them are only a rough guide.", "The remaining notes are on the crystal's structure and ground state.", "Nearly all the compounds of Cm and Ra from which the hull is built are copies of like elements' compounds, so a missing competing phase is likelier than usual.", "The gap in r²SCAN+rVV10 is typically 20 to 30% too narrow, by our tests.", "r²SCAN+rVV10 can choose the wrong magnetic order, or give one to a crystal that really has none."], "values": {"electron_mass_mₑ": 0.59, "electron_masses_by_direction_mₑ": {"along a": 0.39, "along b": 0.72, "along c": 0.92}, "electron_density_of_states_mass_mₑ": 0.62, "effective_density_of_conduction_states_at_300_K_per_cm3": 1.2e+19, "distance_to_the_next_conduction_band_of_its_spin_eV": 0.51, "hole_mass_mₑ": 1.3, "hole_masses_by_direction_mₑ": {"along a": 0.76, "along c": 2.0, "along b": 2.4}, "hole_density_of_states_mass_mₑ": 1.4, "effective_density_of_valence_states_at_300_K_per_cm3": 4.3e+19, "distance_to_the_next_valence_band_of_its_spin_eV": 0.03}, "structure": {"cell": {"a": 4.073, "b": 13.756, "c": 10.397}, "sites": [["Ra", "4c", 0, 0.2581, 0.25], ["Cu", "4c", 0, 0.5348, 0.25], ["Cm", "4a", 0, 0, 0], ["S", "4c", 0, 0.939, 0.25], ["S", "8f", 0, 0.3687, 0.5652]], "relaxed_in": "r²SCAN+rVV10", "starting_structure": "a guess, made by putting other elements into another crystal's structure, with its cell estimated from like compounds, by learned potentials and a fit to DFT's volumes"}, "ground_state": {"method": "r²SCAN+rVV10", "program": "dft", "energy_above_hull_meV_per_atom": 0, "magnetic_order": "antiferromagnetic"}, "notes_on_the_results": {"notes": ["The magnetic cell is twice as large as the crystal's primitive cell. That folds the bands, so the next band can be the same one, brought from another wavevector."]}, "run_times": {"this_property": ["r²SCAN+rVV10 single point with band energies, 8 runs (24 atoms, 72 k-points, spin-polarised): from 2.9 min (bands at 32 k-points) to 10 min (bands at 256 k-points) on 16 vCPUs, summing to 45 min.", "BoltzTraP2, band interpolation and Boltzmann transport (24 atoms, 16 bands, 494 irreducible k-points): 13 s on 4 vCPUs (AMD EPYC).", "Together these used 12 vCPU-hours."]}}